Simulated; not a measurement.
{"formula": "Mn5Si", "space_group": "Cmmm", "property": "Bader charges", "method": {"name": "r²SCAN, with Bader's analysis of the density", "program": "our DFT code", "known_error": "In our tests on over 100 crystals, our DFT code's and VASP's mean charges of an element differed by 0.01 e in the median, and by about 0.3 e at most, in perchlorates, where our DFT code's match a calculation with all the electrons."}, "notes": ["Sites are numbered by element in the order of the structure's list, and are given only where an element's atoms differ by 0.05 e or more.", "A range is over the atoms of one site, which the magnetic order or its distortion makes unlike.", "A Bader charge is not an oxidation state: in a salt it's usually smaller, and in an alloy it also counts how the atoms share the space.", "Our own script averages the atoms' charges, and gives any maximum of the density on a bond between two like atoms of a non-metal or metalloid to those atoms.", "Electrons between the atoms, as in an electride, count as an atom's unless the density has a maximum there.", "The remaining notes are on the crystal's structure and ground state.", "r²SCAN can give a metal moments that are too large, or that the real one lacks, and can choose the wrong order.", "r²SCAN's large moments on Mn made several metals' volumes over 5% too large in our tests."], "caution": "The crystal's structure or ground state is in some doubt; see the notes after the results.", "structure": {"cell": {"a": 3.837, "b": 10.786, "c": 3.827}, "sites": [["Mn", "2a", 0, 0, 0], ["Mn", "4i", 0, 0.3375, 0], ["Mn", "4j", 0, 0.1643, 0.5], ["Si", "2c", 0.5, 0, 0.5]], "relaxed_in": "r²SCAN", "starting_structure": "a guess, made by putting other elements into a known structure and scaling its cell"}, "values": {"mean_charges_e": {"Mn": 0.16, "Si": -0.81}, "charges_of_unlike_sites_e": {"Mn1": 0.15, "Mn2": {"from": 0.12, "to": 0.23}, "Mn3": {"from": 0.11, "to": 0.2}}, "mean_basin_volumes_Å3": {"Mn": 12.6, "Si": 16.4}}, "ground_state": {"method": "r²SCAN", "program": "our DFT code", "energy_above_hull_meV_per_atom": 44, "magnetic_order": "ferrimagnetic", "kind_of_order_is_decided_in_this_method": false}, "notes_on_the_results": {"notes": ["The remaining notes are on the crystal's structure and ground state.", "The magnetic order is undecided, since most of the net moment is that of Mn spins, alone or in chains or layers, on which the other spins' couplings largely cancel, and no order was obtained that differs only in that these alternate.", "A non-collinear magnetic order, of which none was calculated, is likely to be lower.", "In its magnetic order, a distortion shifts atoms by up to 0.09 Å, which is averaged out in the structure that is given."]}, "run_times": {"this_property": ["Our DFT code, r²SCAN single point with Bader charges (6 atoms, 1,200 k-points, spin-polarised): 1.8 min on 4 vCPUs (Intel Xeon)."]}}